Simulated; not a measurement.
{"material": "Fm-3m Co(100) on I4/mcm Ba₃SiO₅(001)", "family": "metals on semiconductors and insulators", "design": {"substrate": "Ba3SiO5", "film": "Co Fm-3m", "fit": 1}, "method": "Our DFT code. r²SCAN+rVV10 with PAW at 480 eV and a dipole correction, on two stoichiometric slabs that meet at one interface, in vacuum. A metal's slab is about 12 Å thick, and another's about 18 to 22 Å, or less in the densest crystals. The learned potential PET-MAD, with D3, thins the strained film, relaxes each slab's far face, and searches the placings of a few stored endings. It moves a magnetic metal, and some other magnets, only as a whole, and those thin as a usual metal does. For up to three pairs of endings, DFT then relaxes up to 6 Å on each side of the interface, with the rest of the film rigid, and the same atoms of each slab alone. The values are those of the pair with the highest work of separation less the cost of its two cuts, which is the potential's less what the bare slabs gain in DFT. Band edges are the unstrained bulk crystals' in HSE06, plus spin–orbit shifts from r²SCAN in VASP where an element is as heavy as Cu (in a magnet, only with Se, Br, Te or I). They are lined up by the atoms' potentials in each slab's middle, and followed to the interface along any field there. Where a metal's carriers enter r²SCAN's own bands, they are read just behind the relaxed atoms. The crystals were relaxed once beforehand in VASP's r²SCAN+rVV10, and PET-MAD ranked their faces.", "check_against_measurements": {"summary": "The barriers were compared with published measurements on 249 pairs, whatever face was measured and with a pair's two barriers related by its measured gap, and were 0.45 eV off for electrons and 0.53 for holes (root mean square), with the largest misses on wide gaps. Their differences between two substrates under one metal beat predicting none, though for electrons only narrowly without the gaps of over 5 eV, but those between two metals on one substrate didn't: they were 0.44 eV off against 0.38, though 70% of those measured at 0.2 eV or more had the right sign. The works were compared with those of 62 pairs, mostly from liquid drops on ceramics or glass and then raised by 28% (the median by which the solid metals' calculated surface energies exceed their liquids' measured surface tensions), and were 0.76 J/m² too high on average, most of all on nitrides, SiC and diamond, and their differences were worse than predicting none (1.04 against 0.54 J/m²). The dipole is unchecked. Where two metals' barriers were calculated to differ by 0.65 eV or more, the measured difference was typically a third of that, so a ranking of metals is the calculation's, and may not hold in real contacts. The 25 electron barriers that were calculated at 0.6 eV or less, with 1.5 eV or more for holes, were 0.5 eV too low on average. About a fifth of the library was added after this comparison: most of its magnets, ordered alloys and semimetals, every crystal of over 24 atoms, and those with Pr, Nd or a noble gas. Eleven electron barriers with those metals, seven of them Cr's, were then 0.77 eV off, or 0.43 without Cr on BN, which was 2.2 eV too low. Three more were stopped unfinished.", "properties": {"electron barrier": {"bar": "missed, with an error in a change of substrate of 0.63 eV, against a bar of 0.40 and 1.31 for predicting no change", "least_change_taken_as_resolved": "0.65 eV"}, "hole barrier": {"bar": "missed, with an error in a change of substrate of 0.80 eV, against a bar of 0.40 and 1.71 for predicting no change", "least_change_taken_as_resolved": "0.8 eV"}}, "failed": {"a barrier's change between two metals on one substrate": "an error of 0.44 eV, against a bar of 0.40 and 0.38 for predicting no change", "work of separation": "an error in a change of 1.04 J/m², against a bar of 0.45 and 0.54 for predicting no change"}}, "known_limit": "Against measurements of liquid metals on crystals with a gap, this method's works of separation did worse than predicting no change. They are those of ideal, clean faces, and can be many times the measured ones, above all on diamond, SiC and nitrides. Our DFT code often warns that a k-mesh, which is shifted off Γ, lacks the crystal's symmetry. For 107 bulk crystals with that warning, the HSE06 gaps were within 0.1 eV of VASP's. Its effect on the slabs is untested.", "no_result": "The electrons did not reach self-consistency.", "run_times": ["structure search with the learned potential PET-MAD and D3 (135 atoms): 317 s on 16 vCPUs (AMD EPYC).", "r²SCAN+rVV10 potentials and edges of a bulk crystal in our DFT code (18 atoms): 9 s on 16 vCPUs (AMD EPYC).", "HSE06 band edges of a bulk crystal in our DFT code (18 atoms): 22 s on 16 vCPUs (Intel Xeon).", "r²SCAN+rVV10 relaxation of a slab in our DFT code (135 atoms): 9,035 s on 16 vCPUs (Intel Xeon).", "r²SCAN+rVV10 relaxation of a slab in our DFT code, 2 runs (63 to 72 atoms): 81 to 195 s each on 16 vCPUs (Intel Xeon).", "r²SCAN+rVV10 single point of a slab in our DFT code, 2 runs (63 to 72 atoms): 56 to 211 s each on 16 vCPUs (Intel Xeon)."]}